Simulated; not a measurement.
{"formula": "Sb2O2(Se2O5)(SeO3)2", "space_group": "Pc", "property": "effective masses", "method": {"name": "r²SCAN without spin–orbit coupling or phonons, as the bare bands' conductivity masses, averaged over each edge's carriers at 300 K", "program": "The DFT code and BoltzTraP2 26.3.1", "known_error": "We have no test on bands as narrow as its holes', whose masses depend strongly on the functional, and whose real carriers often hop as small polarons, while in our tests the electrons' masses of 12 semiconductors were 8% off HSE06's."}, "notes": ["A carrier's mass is the harmonic mean over directions.", "The distance to the next band is the least at one k-point, among the states within 0.1 eV of the edge.", "Values are capped at 50 mₑ. A heavier mass is only rough, and the interpolation's noise can make it far too light.", "Coordinates of k are in the reciprocal axes of the conventional cell.", "The remaining notes are on the crystal's structure and ground state.", "The gap in r²SCAN is typically 20 to 30% too narrow, by our tests."], "values": {"electron_mass_mₑ": 1.6, "electron_masses_by_direction_mₑ": {"at 9° from the normal to the bc plane": 1.1, "along b": 1.5, "at 9° from c": 3.0}, "electron_density_of_states_mass_mₑ": 2.0, "effective_density_of_conduction_states_at_300_K_per_cm3": 7e+19, "conduction_bottom_at": "zone-boundary point k = (0.5, 0.5, 0)", "distance_to_the_next_conduction_band_eV": 0.02, "hole_mass_mₑ": 3.4, "hole_masses_by_direction_mₑ": {"along c": 1.2, "along b": "over 50", "normal to the bc plane": "over 50"}, "hole_density_of_states_mass_mₑ": 6.1, "effective_density_of_valence_states_at_300_K_per_cm3": 3.8e+20, "valence_top_at": "zone-boundary point k = (0.5, 0.5, 0)", "distance_to_the_next_valence_band_eV": 0.22}, "structure": {"cell": {"a": 11.117, "b": 6.852, "c": 7.29, "beta": 105.65}, "sites": [["Sb", "2a", 0, 0.0002, 0], ["Sb", "2a", 0.3522, 0.4981, 0.9351], ["Se", "2a", 0.0196, 0.4277, 0.7643], ["Se", "2a", 0.333, 0.0709, 0.1725], ["Se", "2a", 0.6673, 0.4346, 0.1372], ["Se", "2a", 0.688, 0.0177, 0.5036], ["O", "2a", 0.0012, 0.0938, 0.2495], ["O", "2a", 0.0347, 0.2784, 0.5817], ["O", "2a", 0.1709, 0.4452, 0.897], ["O", "2a", 0.1817, 0.0543, 0.0385], ["O", "2a", 0.319, 0.2222, 0.3541], ["O", "2a", 0.3479, 0.4064, 0.6833], ["O", "2a", 0.387, 0.2183, 0.0212], ["O", "2a", 0.5338, 0.4543, 0.4876], ["O", "2a", 0.5806, 0.0766, 0.3119], ["O", "2a", 0.6826, 0.2475, 0.9682], ["O", "2a", 0.7693, 0.4134, 0.5959], ["O", "2a", 0.8184, 0.0507, 0.4122], ["O", "2a", 0.9672, 0.2797, 0.9156]], "relaxed_in": "r²SCAN", "starting_structure": "a guess, made by putting other elements into another crystal's structure, and relaxing or resizing it with learned potentials"}, "ground_state": {"method": "r²SCAN", "program": "dft", "energy_above_hull_meV_per_atom": 0, "magnetic_order": "none"}, "notes_on_the_results": {"notes": ["Holes, whose edge lies at the zone-boundary point k = (0.5, 0.5, 0): 1.17 mₑ along c, 89 along b and 180 normal to the bc plane, with a harmonic mean of 3.45. Their density-of-states mass, with all bands and valleys, is 6.14 mₑ. At the edge's own wavevector, the next band lies 0.29 eV lower. Among the states within 0.1 eV of the edge, that vertical distance falls to about 0.22 eV."]}, "run_times": {"this_property": ["r²SCAN single point with band energies, 6 runs (38 atoms, 24 k-points): from 25 s (bands at 46 k-points) to 3.6 min (bands at 320 k-points) on 16 vCPUs, summing to 12 min.", "BoltzTraP2, band interpolation and Boltzmann transport (38 atoms, 6 bands, 521 irreducible k-points): 12 s on 4 vCPUs (AMD EPYC).", "Together these used 3.2 vCPU-hours."]}}